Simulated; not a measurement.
{"property": "how strain changes a point defect's energies", "host": "silicon", "formula": "Si", "defect": "Au on a site of Si paired with Bi on a site of Si", "symbol": "Au_Si–Bi_Si", "method": "Plane-wave PAW DFT, in a supercell of 256 sites with one k-point away from Γ, Gaussian smearing of 0.01 eV and no symmetry, at 0 K and without vibrations, dispersion or spin–orbit coupling. Each charge starts from its own lowest site, structure and spin, which a search of many sites, rebonded shapes and random moves had found in r²SCAN and HSE06, without strain and with an older build. Other low shapes or spins were tried again here, and any that came lower was taken. HSE06 relaxed the atoms to 0.005 eV/Å without strain, and to 0.01 at each strain of the series. DD-r²SCAN and r²SCAN each moved the atoms again, without strain. Each method has its own lattice and elastic constants, and its cutoff's middle is 390 eV in HSE06, 450 eV in DD-r²SCAN and 450 eV in r²SCAN. DD-r²SCAN is a dielectric-dependent global hybrid on r²SCAN, whose 8.5% of exact exchange is the inverse of r²SCAN's optical permittivity. G₀W₀ gives only the slope of the host's gap, on r²SCAN's orbitals and lattice and among 6×6×6 k-points, and warned that its gap or screening isn't converged. Each relaxed cell was searched for lower electronic states, with an open shell's net spin held. A strained one starts from the unstrained structure and magnetic order, so another form may come lower under strain. Dipoles come from the stress less the perfect supercell's, averaged over the defect's own symmetry. Charged formation energies have Kumagai and Oba's correction, with r²SCAN's static permittivity and its slope in the strain. Their dipoles take the band edge's own slope, in place of the program's estimated offset.", "known_error": "Against measurements, and as a share of their mean size, HSE06 missed the volumes of 12 dopants in Si, Ge, GaAs and diamond by 20% on average, the pressure shifts of 16 levels in Si, Ge, GaAs and InP by 19%, and the traceless dipoles of 6 defects in Si and diamond by 26%, with every clear sign right. Most of those levels' shifts are largely the band's own. No other host was checked, and so no oxide or nitride.", "definitions": "Strain and stress are positive in tension. The conventional cell's a lies along x and its b in the plane of x and y, and tensors are listed as xx, yy, zz, yz, xz and xy. The elastic dipole is minus the formation energy's slope in the strain, with the atoms' chemical potentials fixed. The relaxation volume is that energy's slope in the pressure, where 1 Å³ is 6.24 meV/GPa. It's the crystal's change of volume at a fixed number of sites. An atom's listed neighbours are only its nearest, and may leave out bonds that are over about a tenth longer. A charged defect's values depend on where its electrons go, and have the Fermi level tied to the valence band's top unless they name the conduction band. Where a strain splits either edge, dipoles and slopes take its mean, while the series takes the highest valence state and the lowest conduction one. Under biaxial strain the crystal is a film on the named plane with a free face, and under uniaxial stress a bar along the named direction with free sides, both by linear elasticity. Slopes are for the printed orientation under each equivalent plane or direction. The series takes at each sign the one that lowers the energy most, as if the defect could turn. Each charge is oriented and turned by itself, so the difference of two charges' printed slopes needn't be a level's.", "notes": ["At the charge +1: Another spin lay close in the search, so the spin is uncertain.", "At the charge 0: Another spin lay close in the search, so the spin is uncertain."], "host_crystal": {"space_group": "Fd-3m", "a_b_c_Å": {"HSE06": [5.439, 5.439, 5.439], "DD-r²SCAN": [5.438, 5.438, 5.438], "r²SCAN": [5.444, 5.444, 5.444]}, "volume_per_atom_Å3": {"HSE06": 20.11, "DD-r²SCAN": 20.1, "r²SCAN": 20.17}, "bulk_modulus_GPa": {"HSE06": 98, "DD-r²SCAN": 99, "r²SCAN": 97}, "elastic_constants_in_HSE06_GPa": {"C11": 169, "C12": 63, "C44": 81}, "band_gap_eV": {"HSE06": 1.14, "DD-r²SCAN": 1.13, "r²SCAN": 0.77}, "gap_under_pressure_meV_per_GPa": {"HSE06": -17.8, "DD-r²SCAN": -17.0, "r²SCAN": -17.7, "G₀W₀": -15.4}, "dipole_to_add_per_unit_charge_for_the_conduction_band_in_HSE06_eV": [-1.7, -1.7, -1.7, 0.0, 0.0, 0.0]}, "states": [{"charge": 1, "net_spin_μB": 1, "structure_in_HSE06": {"point_group_within_0.04_Å": "m", "in_words": "One Bi has 3 Si at 2.60 to 2.63 Å and 1 Au at 2.73 Å, and lies on a site of Si, which in the perfect crystal has 4 neighbours at a mean 2.35 Å. One Au has 3 Si at 2.40 to 2.41 Å and 1 Bi at 2.73 Å, and lies 0.42 Å from a site of Si, which in the perfect crystal has 4 neighbours at a mean 2.35 Å. The largest moments, in μB, are 0.20 on Si and 0.16 on Au.", "nearest_atoms_Å": ["Bi 0.79 0.79 0.78", "Au -0.79 -0.79 -0.78", "Si -1.90 0.82 -2.18", "Si 0.82 -1.90 -2.18", "Si -2.00 -2.00 0.90", "Si 2.37 -0.62 2.29", "Si -0.62 2.37 2.29", "Si 2.32 2.32 -0.71"]}, "Bader_charges_and_volumes_in_HSE06": "Bi -0.05 e and 30.6 Å³; Au -1.05 e and 28.1 Å³", "elastic_dipole_eV": {"HSE06": [8.4, 8.4, 17.4, 1.1, 1.1, 4.3], "DD-r²SCAN": [8.9, 8.9, 17.0, 1.5, 1.5, 4.6], "r²SCAN": [9.1, 9.1, 16.5, 1.5, 1.5, 4.5]}, "relaxation_volume_Å3": {"HSE06": 18.6, "DD-r²SCAN": 18.8, "r²SCAN": 19.2}, "relaxation_volume_with_the_Fermi_level_at_the_conduction_band_Å3": {"HSE06": 15.7, "DD-r²SCAN": 16.1, "r²SCAN": 16.3}, "slopes_of_the_formation_energy": {"meV_per_%_of_biaxial_strain": {"(0 0 1)": {"HSE06": -38, "DD-r²SCAN": -53, "r²SCAN": -61}, "(0 1 0), (1 0 0)": {"HSE06": -195, "DD-r²SCAN": -194, "r²SCAN": -189}}, "meV_per_%_of_strain_under_uniaxial_stress": {"[1 1 0]": {"HSE06": -64, "DD-r²SCAN": -74, "r²SCAN": -77}, "[1 -1 0]": {"HSE06": 28, "DD-r²SCAN": 24, "r²SCAN": 19}, "[1 0 -1], [0 1 -1]": {"HSE06": -80, "DD-r²SCAN": -75, "r²SCAN": -73}, "[0 1 1], [1 0 1]": {"HSE06": -103, "DD-r²SCAN": -107, "r²SCAN": -105}}}}, {"charge": 0, "net_spin_μB": 0, "structure_in_HSE06": {"point_group_within_0.04_Å": "m", "in_words": "One Bi has 3 Si at 2.60 to 2.62 Å and 1 Au at 2.76 Å, and lies on a site of Si, which in the perfect crystal has 4 neighbours at a mean 2.35 Å. One Au has 3 Si at 2.35 to 2.41 Å and 1 Bi at 2.76 Å, and lies 0.53 Å from a site of Si, which in the perfect crystal has 4 neighbours at a mean 2.35 Å.", "nearest_atoms_Å": ["Bi 0.77 0.85 0.77", "Au -0.77 -0.85 -0.77", "Si -2.16 -1.76 0.90", "Si 0.90 -1.76 -2.16", "Si -1.98 0.85 -1.98", "Si 2.34 -0.50 2.34", "Si 2.31 2.42 -0.64", "Si -0.64 2.42 2.31"]}, "elastic_dipole_eV": {"HSE06": [14.0, 5.0, 14.0, 4.2, -3.0, 4.2], "DD-r²SCAN": [14.2, 5.3, 14.2, 4.3, -2.9, 4.3], "r²SCAN": [14.1, 5.5, 14.1, 4.1, -3.0, 4.1]}, "relaxation_volume_Å3": {"HSE06": 18.1, "DD-r²SCAN": 18.2, "r²SCAN": 18.6}, "slopes_of_the_formation_energy": {"meV_per_%_of_biaxial_strain": {"(0 0 1), (1 0 0)": {"HSE06": -87, "DD-r²SCAN": -91, "r²SCAN": -92}, "(0 1 0)": {"HSE06": -243, "DD-r²SCAN": -246, "r²SCAN": -241}}, "meV_per_%_of_strain_under_uniaxial_stress": {"[1 1 0], [0 1 1]": {"HSE06": -86, "DD-r²SCAN": -88, "r²SCAN": -87}, "[1 -1 0], [0 1 -1]": {"HSE06": 4, "DD-r²SCAN": 3, "r²SCAN": 1}, "[1 0 -1]": {"HSE06": -145, "DD-r²SCAN": -147, "r²SCAN": -145}, "[1 0 1]": {"HSE06": -82, "DD-r²SCAN": -84, "r²SCAN": -82}}}}, {"charge": -1, "net_spin_μB": 1, "structure_in_HSE06": {"point_group_within_0.04_Å": "m", "in_words": "One Bi has 3 Si at 2.62 Å and 1 Au at 2.78 Å, and lies 0.18 Å from a site of Si, which in the perfect crystal has 4 neighbours at a mean 2.35 Å. One Au has 3 Si at 2.35 to 2.40 Å and 1 Bi at 2.78 Å, and lies 0.61 Å from a site of Si, which in the perfect crystal has 4 neighbours at a mean 2.35 Å. The largest moments, in μB, are 0.20 on Au and 0.20 on Si.", "nearest_atoms_Å": ["Bi 0.78 0.85 0.78", "Au -0.78 -0.85 -0.78", "Si -2.02 -1.81 0.97", "Si 0.97 -1.81 -2.02", "Si -1.90 0.94 -1.90", "Si 2.37 2.44 -0.57", "Si 2.37 -0.48 2.37", "Si -0.57 2.44 2.37"]}, "elastic_dipole_eV": {"HSE06": [12.5, 9.2, 12.5, 2.2, -2.8, 2.2], "DD-r²SCAN": [12.7, 9.4, 12.7, 2.3, -2.7, 2.3], "r²SCAN": [12.5, 9.3, 12.5, 2.2, -2.7, 2.2]}, "relaxation_volume_Å3": {"HSE06": 18.7, "DD-r²SCAN": 18.8, "r²SCAN": 18.9}, "relaxation_volume_with_the_Fermi_level_at_the_conduction_band_Å3": {"HSE06": 21.5, "DD-r²SCAN": 21.5, "r²SCAN": 21.8}, "slopes_of_the_formation_energy": {"meV_per_%_of_biaxial_strain": {"(0 0 1), (1 0 0)": {"HSE06": -125, "DD-r²SCAN": -128, "r²SCAN": -126}, "(0 1 0)": {"HSE06": -182, "DD-r²SCAN": -185, "r²SCAN": -182}}, "meV_per_%_of_strain_under_uniaxial_stress": {"[1 1 0], [0 1 1]": {"HSE06": -82, "DD-r²SCAN": -84, "r²SCAN": -82}, "[1 -1 0], [0 1 -1]": {"HSE06": -35, "DD-r²SCAN": -36, "r²SCAN": -36}, "[1 0 -1]": {"HSE06": -115, "DD-r²SCAN": -115, "r²SCAN": -114}, "[1 0 1]": {"HSE06": -56, "DD-r²SCAN": -58, "r²SCAN": -57}}}}], "levels": [{"transition": "(+1/0)", "above_the_valence_band_eV": {"HSE06": 0.25, "DD-r²SCAN": 0.26, "r²SCAN": 0.11}, "growth_of_its_distance_from_the_valence_band_meV_per_GPa": {"HSE06": -3, "DD-r²SCAN": -3, "r²SCAN": -4}, "growth_of_its_distance_from_the_conduction_band_meV_per_GPa": {"HSE06": -14, "DD-r²SCAN": -14, "r²SCAN": -14}}, {"transition": "(0/-1)", "above_the_valence_band_eV": {"HSE06": 0.74, "DD-r²SCAN": 0.69, "r²SCAN": 0.53}, "growth_of_its_distance_from_the_valence_band_meV_per_GPa": {"HSE06": 4, "DD-r²SCAN": 4, "r²SCAN": 2}, "growth_of_its_distance_from_the_conduction_band_meV_per_GPa": {"HSE06": -22, "DD-r²SCAN": -21, "r²SCAN": -20}}], "agreement_of_the_methods": "Each of the defect's volumes and slopes has 3 methods. Of the 25 that aren't close to zero, they agree on every sign, and their range is a median 3% of the largest size.", "series_in_HSE06": {"hydrostatic_pressure": {"volume_change_%": [-1.5, 0.0, 1.5], "pressure_GPa": [1.52, 0.0, -1.42], "band_gap_eV": [1.109, 1.136, 1.162], "charge_+1": {"change_in_formation_energy_meV": [172, 0, -170], "the_same_at_the_conduction_band_meV": [145, 0, -144], "mean_distance_from_Bi_to_its_3_nearest_Si_Å": [2.601, 2.611, 2.621], "mean_distance_from_Au_to_its_3_nearest_Si_Å": [2.393, 2.404, 2.414]}, "charge_0": {"change_in_formation_energy_meV": [167, 0, -164], "mean_distance_from_Bi_to_its_3_nearest_Si_Å": [2.6, 2.611, 2.622], "mean_distance_from_Au_to_its_3_nearest_Si_Å": [2.364, 2.373, 2.382]}, "charge_-1": {"change_in_formation_energy_meV": [172, 0, -170], "mean_distance_from_Bi_to_its_3_nearest_Si_Å": [2.609, 2.619, 2.63], "mean_distance_from_Au_to_its_3_nearest_Si_Å": [2.357, 2.365, 2.373]}, "(+1/0)_above_the_valence_band_eV": [0.245, 0.25, 0.255], "(0/-1)_above_the_valence_band_eV": [0.742, 0.737, 0.731]}, "biaxial_strain_on_(0 0 1)_unless_another_is_named": {"strain_%": [-2.0, -1.0, 0.0, 1.0, 2.0], "stress_GPa": [-3.92, -1.9, 0.0, 1.8, 3.49], "volume_change_per_unit_strain": 1.26, "band_gap_eV": [0.89, 1.015, 1.136, 0.965, 0.799], "rise_of_the_valence_top_beyond_its_mean_slope_meV": [97, 46, 0, 86, 169], "what_spin–orbit_coupling_would_add_to_that_rise_meV": [0, 0, 0, -14, -16], "charge_+1": {"plane": ["(0 0 1)", "(0 0 1)", null, "(0 1 0)", "(0 1 0)"], "change_in_formation_energy_meV": [99, 62, 0, -137, -304], "the_same_at_the_conduction_band_meV": [-147, -60, 0, -308, -641], "mean_distance_from_Bi_to_its_3_nearest_Si_Å": [2.596, 2.604, 2.611, 2.619, 2.629], "mean_distance_from_Au_to_its_3_nearest_Si_Å": [2.38, 2.39, 2.404, 2.414, 2.424]}, "charge_0": {"plane": ["(0 0 1)", "(0 0 1)", null, "(0 1 0)", "(0 1 0)"], "change_in_formation_energy_meV": [103, 65, 0, -252, -514], "mean_distance_from_Bi_to_its_3_nearest_Si_Å": [2.592, 2.601, 2.611, 2.619, 2.628], "mean_distance_from_Au_to_its_3_nearest_Si_Å": [2.358, 2.366, 2.373, 2.38, 2.387]}, "charge_-1": {"plane": ["(0 0 1)", "(0 0 1)", null, "(0 1 0)", "(0 1 0)"], "change_in_formation_energy_meV": [101, 64, 0, -276, -560], "mean_distance_from_Bi_to_its_3_nearest_Si_Å": [2.601, 2.61, 2.619, 2.627, 2.636], "mean_distance_from_Au_to_its_3_nearest_Si_Å": [2.352, 2.358, 2.365, 2.37, 2.377]}, "(+1/0)_above_the_valence_band_eV": [0.254, 0.254, 0.25, 0.135, 0.04], "(0/-1)_above_the_valence_band_eV": [0.735, 0.735, 0.737, 0.713, 0.69]}, "uniaxial_stress_along_[1 1 0]_unless_another_is_named": {"strain_%": [-1.0, 0.0, 1.0], "stress_GPa": [-1.76, 0.0, 1.7], "volume_change_per_unit_strain": 0.59, "band_gap_eV": [1.027, 1.136, 1.048], "rise_of_the_valence_top_beyond_its_mean_slope_meV": [74, 0, 40], "what_spin–orbit_coupling_would_add_to_that_rise_meV": [-13, 0, -5], "charge_+1": {"direction": ["[1 -1 0]", null, "[0 1 1]"], "change_in_formation_energy_meV": [39, 0, -79], "the_same_at_the_conduction_band_meV": [-70, 0, -167], "mean_distance_from_Bi_to_its_3_nearest_Si_Å": [2.606, 2.611, 2.612], "mean_distance_from_Au_to_its_3_nearest_Si_Å": [2.396, 2.404, 2.408]}, "charge_0": {"direction": ["[1 -1 0]", null, "[1 0 -1]"], "change_in_formation_energy_meV": [-49, 0, -144], "mean_distance_from_Bi_to_its_3_nearest_Si_Å": [2.605, 2.611, 2.617], "mean_distance_from_Au_to_its_3_nearest_Si_Å": [2.368, 2.373, 2.378]}, "charge_-1": {"direction": ["[1 -1 0]", null, "[1 0 -1]"], "change_in_formation_energy_meV": [-58, 0, -155], "mean_distance_from_Bi_to_its_3_nearest_Si_Å": [2.613, 2.619, 2.625], "mean_distance_from_Au_to_its_3_nearest_Si_Å": [2.36, 2.365, 2.37]}, "(+1/0)_above_the_valence_band_eV": [0.162, 0.25, 0.185], "(0/-1)_above_the_valence_band_eV": [0.727, 0.737, 0.726]}}, "run_times": ["r²SCAN relaxation and search for lower states of the perfect supercell, in the DFT code (256 atoms): 158 s on 16 vCPUs (AMD EPYC).", "r²SCAN relaxation, in the DFT code, 4 runs (256 atoms): 313 to 564 s each on 8 vCPUs (AMD EPYC 9755).", "HSE06 relaxation and search for lower states of the perfect supercell, in the DFT code (256 atoms): 30 s on one H200.", "HSE06 relaxation, in the DFT code, 4 runs (256 atoms): 20 to 27 s each on one H100.", "HSE06 relaxation and search for lower states, in the DFT code, 4 runs (256 atoms): 49 to 67 s each on one H100.", "HSE06 relaxations and searches for lower states under strain of the perfect supercell, in the DFT code, 3 runs (256 atoms): 59 to 105 s each on one H100.", "HSE06 relaxations and searches for lower states under strain of the perfect supercell, in the DFT code, 3 runs (256 atoms): 56 to 65 s each on one H200.", "HSE06 relaxations and searches for lower states under strain, in the DFT code, 3 runs (256 atoms): 314 to 361 s each on one H100.", "DD-r²SCAN relaxation and search for lower states of the perfect supercell, in the DFT code (256 atoms): 47 s on one H200.", "DD-r²SCAN relaxation and search for lower states, in the DFT code, 3 runs (256 atoms): 64 to 84 s each on one H100.", "r²SCAN relaxation and search for lower states, in the DFT code, 3 runs (256 atoms): 492 to 625 s each on 16 vCPUs (AMD EPYC 9755, Intel Xeon 6975P-C)."]}